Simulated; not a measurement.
{"material": "C2/m NbSb₂(20-1) on P6₃/mmc MoSe₂(0001)", "family": "metals on semiconductors and insulators", "design": {"substrate": "MoSe2", "film": "NbSb2", "fit": 1}, "method": "One abrupt interface between two stoichiometric slabs in vacuum, at 0 K, with the film strained to the substrate. Indices are on the axes of each space group's standard setting. Each crystal was relaxed beforehand in r²SCAN+rVV10 in VASP. The learned potential PET-MAD ranked its faces and endings, and with D3 chose the arrangement, and but for magnetic metals and some other magnets set the film's thinning and inner displacements and each slab's far face, which DFT holds as they are. r²SCAN+rVV10 in our DFT code (PAW, 480 eV, dipole correction) relaxed up to 6 Å on each side of the interface, and the same atoms of each slab alone, for up to three pairs of endings. The values are those of the pair with the highest work of separation less the cost of its two cuts, which is the potential's less what the bare slabs gain in DFT. Band edges are those of the unstrained bulk crystals in HSE06, plus any spin–orbit shift from r²SCAN in VASP, lined up by the atoms' potentials in each slab's middle, and followed to the interface along any field there.", "check_against_measurements": {"summary": "The barriers were compared with published measurements on 249 pairs, whatever face was measured and with a pair's two barriers related by its measured gap, and were 0.45 eV off for electrons and 0.53 for holes (root mean square), with the largest misses on wide gaps. Their differences between two substrates under one metal beat predicting none, though for electrons only narrowly without the gaps of over 5 eV, but those between two metals on one substrate didn't: they were 0.44 eV off against 0.38, though 70% of those measured at 0.2 eV or more had the right sign. The works were compared with those of 62 pairs, mostly from liquid drops on ceramics or glass and then raised by 28% (the median by which the solid metals' calculated surface energies exceed their liquids' measured surface tensions), and were 0.76 J/m² too high on average, most of all on nitrides, SiC and diamond, and their differences were worse than predicting none (1.04 against 0.54 J/m²). The dipole is unchecked. Where two metals' barriers were calculated to differ by 0.65 eV or more, the measured difference was typically a third of that, so a ranking of metals is the calculation's, and may not hold in real contacts. The 25 electron barriers that were calculated at 0.6 eV or less, with 1.5 eV or more for holes, were 0.5 eV too low on average. About a fifth of the library was added after this comparison: most of its magnets, ordered alloys and semimetals, every crystal of over 24 atoms, and those with Pr, Nd or a noble gas. Eleven electron barriers with those metals, seven of them Cr's, were then 0.77 eV off, or 0.43 without Cr on BN, which was 2.2 eV too low. Three more were stopped unfinished.", "properties": {"electron barrier": {"bar": "missed, with an error in a change of substrate of 0.63 eV, against a bar of 0.40 and 1.31 for predicting no change", "least_change_taken_as_resolved": "0.65 eV"}, "hole barrier": {"bar": "missed, with an error in a change of substrate of 0.80 eV, against a bar of 0.40 and 1.71 for predicting no change", "least_change_taken_as_resolved": "0.8 eV"}}, "failed": {"a barrier's change between two metals on one substrate": "an error of 0.44 eV, against a bar of 0.40 and 0.38 for predicting no change", "work of separation": "an error in a change of 1.04 J/m², against a bar of 0.45 and 0.54 for predicting no change"}}, "known_limit": "Against measurements of liquid metals on crystals with a gap, this method's works of separation did worse than predicting no change. They are those of ideal, clean faces, and can be many times the measured ones, above all on diamond, SiC and nitrides.", "warnings": ["Nothing tests how far the two crystals would react in time, or whether this interface could be grown. Other faces, endings or oxygen contents can give very different values."], "caution": "Some of these results are doubtful; see the notes after them.", "substrate": {"formula": "MoSe2", "space_group": "P6_3/mmc", "lattice_lengths_A": [3.31, 3.31, 13.126], "face": "(0001)", "cells_in_the_ending": 1, "outer_planes_before_relaxing": "Se, Mo at 1.7 Å", "on_the_relaxed_bare_face": "each element's outermost atom lies at a depth of 0.0 Å for Se and 1.7 Å for Mo", "hse06_gap_eV": 1.4, "r2scan_rvv10_gap_without_spin_orbit_coupling_eV": 1.0, "spin_orbit_coupling_included": true, "bare_ionisation_energy_eV": 5.4, "bare_electron_affinity_eV": 4.0}, "film": {"formula": "NbSb2", "space_group": "C2/m", "lattice_lengths_A": [10.262, 3.658, 8.371], "face": "(20-1)", "cells_in_the_ending": 1, "outer_planes_before_relaxing": "Sb, Sb at 0.3 Å, Nb at 1.0 Å, Nb at 2.1 Å", "on_the_relaxed_bare_face": "each element's outermost atom lies at a depth of 0.0 Å for Sb and 1.0 Å for Nb", "note": "The lattice lengths are the unstrained crystal's, and the bare levels the strained film's.", "bare_work_function_eV": 4.89}, "fit": "4 cells of NbSb₂(20-1) on 11 of MoSe₂(0001), with [132] along [5-4-10], in 104.4 Å² and 204 atoms; the film is strained by +2.1% and −4.4% in the plane and +0.9% along its normal", "values": {"electron_barrier_eV": 0.87, "hole_barrier_eV": 0.53, "work_of_separation_J_per_m2": 0.37, "shortest_distance_across_A": 3.43, "interface_dipole_eV": 0.02}, "standard_errors": {}, "definitions": {"electron_barrier_eV": "The substrate's conduction edge less the Fermi level.", "hole_barrier_eV": "The Fermi level less the substrate's valence edge.", "work_of_separation_J_per_m2": "The energy to part the interface into two relaxed slabs, with the film still strained.", "shortest_distance_across_A": "The shortest distance between an atom of the substrate and one of the film.", "interface_dipole_eV": "How far joining raises the film's levels against the substrate's, from where a common vacuum level puts them."}, "search": ["the learned potential PET-MAD, with D3's dispersion, relaxed 32 placings, and has a work of separation of 0.47 J/m² for this one", "MoSe₂ ends, before relaxing and in one cell of its face, in Se, Mo at 1.7 Å", "NbSb₂ ends, before relaxing and in one cell of its face, in Sb, Sb at 0.3 Å, Nb at 1.0 Å, Nb at 2.1 Å"], "other_endings": [], "bonding": "shortest distance across 3.43 Å (Sb–Se, the film's atom first); contacts within 1.17 times their covalent radii and 0.7 Å of both atoms' shortest: none", "structure": {"cell_A": [[-1.655, 8.6, 0.0], [-11.585, -2.867, 0.0], [0.0, 0.0, 53.76]], "symbols": "Se Mo Se Se Mo Se Se Mo Se Se Mo Se Se Mo Se Se Mo Se Se Mo Se Se Mo Se Se Mo Se Se Mo Se Se Mo Se Se Mo Se Se Mo Se Se Mo Se Se Mo Se Se Mo Se Se Mo Se Se Mo Se Se Mo Se Se Mo Se Se Mo Se Se Mo Se Se Mo Se Se Mo Se Se Mo Se Se Mo Se Se Mo Se Se Mo Se Se Mo Se Se Mo Se Se Mo Se Se Mo Se Se Mo Se Se Mo Se Se Mo Se Se Mo Se Se Mo Se Se Mo Se Se Mo Se Se Mo Se Se Mo Se Se Mo Se Se Mo Se Se Mo Se Sb Sb Nb Nb Sb Sb Sb Sb Nb Nb Sb Sb Sb Sb Nb Nb Sb Sb Sb Sb Nb Nb Sb Sb Sb Sb Nb Nb Sb Sb Sb Sb Nb Nb Sb Sb Sb Sb Nb Nb Sb Sb Sb Sb Nb Nb Sb Sb Sb Sb Nb Nb Sb Sb Sb Sb Nb Nb Sb Sb Sb Sb Nb Nb Sb Sb Sb Sb Nb Nb Sb Sb", "substrate_atoms": 132, "positions_from_the_learned_potential_A": [[-8.27, 0.96, 7.13], [-9.93, 1.91, 8.79], [-8.27, 0.95, 10.44], [-9.93, 1.91, 13.72], [-8.27, 0.96, 15.38], [-9.93, 1.91, 17.04], [-8.27, 0.96, 20.28], [-9.93, 1.91, 21.94], [-8.27, 0.96, 23.6], [-9.95, 1.91, 26.89], [-8.28, 0.96, 28.54], [-9.93, 1.91, 30.2], [-9.93, 3.82, 7.13], [-11.58, 4.78, 8.79], [-9.93, 3.82, 10.44], [-11.58, 4.78, 13.72], [-9.93, 3.82, 15.38], [-11.58, 4.78, 17.04], [-9.93, 3.82, 20.28], [-11.58, 4.78, 21.94], [-9.93, 3.82, 23.6], [-11.6, 4.77, 26.89], [-9.94, 3.82, 28.54], [-11.58, 4.78, 30.19], [-4.96, 0.96, 7.13], [-6.62, 1.91, 8.79], [-4.96, 0.95, 10.44], [-6.62, 1.91, 13.72], [-4.96, 0.96, 15.38], [-6.62, 1.91, 17.04], [-4.96, 0.96, 20.28], [-6.62, 1.91, 21.94], [-4.96, 0.96, 23.6], [-6.62, 1.91, 26.89], [-4.97, 0.96, 28.55], [-6.63, 1.92, 30.19], [-6.62, 3.82, 7.13], [-8.27, 4.78, 8.79], [-6.62, 3.82, 10.44], [-8.27, 4.78, 13.72], [-6.62, 3.82, 15.38], [-8.27, 4.78, 17.04], [-6.62, 3.82, 20.28], [-8.27, 4.78, 21.94], [-6.62, 3.82, 23.6], [-8.29, 4.78, 26.88], [-6.63, 3.82, 28.53], [-8.29, 4.78, 30.18], [-8.27, 6.69, 7.13], [-8.27, -0.96, 8.79], [-8.27, 6.69, 10.44], [-8.27, -0.96, 13.72], [-8.27, 6.69, 15.38], [-8.27, -0.96, 17.04], [-8.27, 6.69, 20.28], [-8.27, -0.96, 21.94], [-8.27, 6.69, 23.6], [-8.28, -0.95, 26.88], [-8.27, 6.69, 28.53], [-8.27, -0.95, 30.17], [-1.65, 0.96, 7.13], [-3.31, 1.91, 8.79], [-1.65, 0.95, 10.44], [-3.31, 1.91, 13.72], [-1.66, 0.96, 15.38], [-3.31, 1.91, 17.04], [-1.66, 0.96, 20.28], [-3.31, 1.91, 21.94], [-1.66, 0.96, 23.6], [-3.31, 1.92, 26.91], [-1.66, 0.96, 28.56], [-3.32, 1.92, 30.22], [-3.31, 3.82, 7.13], [-4.96, 4.78, 8.79], [-3.31, 3.82, 10.44], [-4.96, 4.78, 13.72], [-3.31, 3.82, 15.38], [-4.96, 4.78, 17.04], [-3.31, 3.82, 20.28], [-4.96, 4.78, 21.94], [-3.31, 3.82, 23.6], [-4.96, 4.78, 26.9], [-3.32, 3.83, 28.56], [-5.0, 4.78, 30.19], [-4.96, 6.69, 7.13], [-4.96, -0.96, 8.79], [-4.96, 6.69, 10.44], [-4.96, -0.96, 13.72], [-4.96, 6.69, 15.38], [-4.96, -0.96, 17.04], [-4.96, 6.69, 20.28], [-4.96, -0.96, 21.94], [-4.96, 6.69, 23.6], [-4.96, -0.94, 26.89], [-4.98, 6.7, 28.55], [-4.98, -0.95, 30.2], [-9.93, -1.91, 7.13], [-11.58, -0.96, 8.79], [-9.93, -1.91, 10.44], [-11.58, -0.96, 13.72], [-9.93, -1.91, 15.38], [-11.58, -0.96, 17.04], [-9.93, -1.91, 20.28], [-11.58, -0.96, 21.94], [-9.93, -1.91, 23.6], [-11.6, -0.96, 26.9], [-9.93, -1.91, 28.54], [-11.57, -0.96, 30.19], [-11.58, 0.96, 7.13], [-1.65, 4.78, 8.79], [-11.58, 0.95, 10.44], [-1.66, 4.78, 13.72], [-11.58, 0.96, 15.38], [-1.66, 4.78, 17.04], [-11.58, 0.96, 20.28], [-1.66, 4.78, 21.94], [-11.58, 0.96, 23.6], [-1.67, 4.78, 26.9], [-11.6, 0.96, 28.56], [-1.66, 4.78, 30.22], [-1.65, 6.69, 7.13], [-3.31, 7.64, 8.79], [-1.65, 6.69, 10.44], [-3.31, 7.64, 13.72], [-1.66, 6.69, 15.38], [-3.31, 7.64, 17.04], [-1.66, 6.69, 20.28], [-3.31, 7.64, 21.94], [-1.66, 6.69, 23.6], [-3.31, 7.65, 26.91], [-1.66, 6.68, 28.56], [-3.32, 7.64, 30.21], [-3.82, 4.64, 46.63], [-1.98, 8.31, 46.38], [-1.26, 5.7, 45.52], [-10.84, -1.16, 44.42], [-11.73, 4.85, 43.86], [-3.31, 5.7, 43.45], [-2.46, 3.28, 41.5], [-12.22, 4.13, 41.17], [-3.21, 5.84, 40.52], [-11.14, 6.11, 39.36], [-2.13, 7.83, 38.71], [-1.95, 4.38, 38.39], [-11.05, 6.24, 36.45], [-2.62, 7.09, 36.03], [-1.86, 4.51, 35.45], [-11.45, -2.39, 34.4], [-12.33, 3.65, 33.49], [-3.93, 4.42, 33.37], [-12.1, 0.34, 46.63], [-10.25, 4.01, 46.38], [-9.53, 1.4, 45.52], [-9.19, 6.01, 44.42], [-8.42, 3.41, 43.86], [-11.59, 1.4, 43.45], [-10.74, -1.02, 41.5], [-8.91, 2.7, 41.17], [-11.48, 1.54, 40.52], [-7.83, 4.68, 39.36], [-10.41, 3.53, 38.71], [-10.23, 0.08, 38.39], [-7.73, 4.81, 36.45], [-10.9, 2.8, 36.03], [-10.13, 0.21, 35.43], [-9.77, 4.77, 34.39], [-9.01, 2.22, 33.48], [-0.65, 2.97, 33.36], [-8.79, -1.09, 46.63], [-6.94, 2.58, 46.38], [-6.22, -0.03, 45.52], [-5.88, 4.58, 44.42], [-5.11, 1.98, 43.86], [-8.28, -0.03, 43.45], [-9.08, 6.14, 41.5], [-5.6, 1.26, 41.17], [-8.17, 0.11, 40.52], [-4.52, 3.25, 39.36], [-7.1, 2.09, 38.71], [-6.92, -1.35, 38.39], [-4.42, 3.38, 36.45], [-7.58, 1.36, 36.02], [-6.82, -1.23, 35.42], [-6.46, 3.36, 34.39], [-5.72, 0.79, 33.47], [-8.95, -1.38, 33.4], [-7.13, 6.08, 46.63], [-3.63, 1.14, 46.38], [-4.57, 7.14, 45.52], [-2.57, 3.14, 44.42], [-1.8, 0.55, 43.86], [-6.62, 7.13, 43.45], [-5.77, 4.71, 41.5], [-2.29, -0.17, 41.17], [-6.52, 7.27, 40.52], [-1.21, 1.81, 39.36], [-3.79, 0.66, 38.71], [-5.26, 5.81, 38.39], [-1.12, 1.95, 36.45], [-4.27, -0.06, 36.0], [-5.17, 5.94, 35.44], [-3.17, 1.93, 34.35], [-4.06, 7.96, 33.49], [-7.25, 5.81, 33.34]], "relaxed_positions_A": [[-8.27, 0.96, 7.13], [-9.93, 1.91, 8.79], [-8.27, 0.95, 10.44], [-9.93, 1.91, 13.72], [-8.27, 0.96, 15.38], [-9.93, 1.91, 17.04], [-8.27, 0.96, 20.28], [-9.93, 1.91, 21.94], [-8.27, 0.96, 23.6], [-9.95, 1.9, 26.82], [-8.28, 0.96, 28.47], [-9.94, 1.91, 30.13], [-9.93, 3.82, 7.13], [-11.58, 4.78, 8.79], [-9.93, 3.82, 10.44], [-11.58, 4.78, 13.72], [-9.93, 3.82, 15.38], [-11.58, 4.78, 17.04], [-9.93, 3.82, 20.28], [-11.58, 4.78, 21.94], [-9.93, 3.82, 23.6], [-11.6, 4.77, 26.81], [-9.94, 3.82, 28.47], [-11.58, 4.78, 30.13], [-4.96, 0.96, 7.13], [-6.62, 1.91, 8.79], [-4.96, 0.95, 10.44], [-6.62, 1.91, 13.72], [-4.96, 0.96, 15.38], [-6.62, 1.91, 17.04], [-4.96, 0.96, 20.28], [-6.62, 1.91, 21.94], [-4.96, 0.96, 23.6], [-6.62, 1.91, 26.82], [-4.97, 0.96, 28.49], [-6.63, 1.92, 30.14], [-6.62, 3.82, 7.13], [-8.27, 4.78, 8.79], [-6.62, 3.82, 10.44], [-8.27, 4.78, 13.72], [-6.62, 3.82, 15.38], [-8.27, 4.78, 17.04], [-6.62, 3.82, 20.28], [-8.27, 4.78, 21.94], [-6.62, 3.82, 23.6], [-8.28, 4.78, 26.81], [-6.63, 3.82, 28.47], [-8.3, 4.77, 30.12], [-8.27, 6.69, 7.13], [-8.27, -0.96, 8.79], [-8.27, 6.69, 10.44], [-8.27, -0.96, 13.72], [-8.27, 6.69, 15.38], [-8.27, -0.96, 17.04], [-8.27, 6.69, 20.28], [-8.27, -0.96, 21.94], [-8.27, 6.69, 23.6], [-8.27, -0.95, 26.81], [-8.27, 6.69, 28.47], [-8.27, -0.95, 30.11], [-1.65, 0.96, 7.13], [-3.31, 1.91, 8.79], [-1.65, 0.95, 10.44], [-3.31, 1.91, 13.72], [-1.66, 0.96, 15.38], [-3.31, 1.91, 17.04], [-1.66, 0.96, 20.28], [-3.31, 1.91, 21.94], [-1.66, 0.96, 23.6], [-3.32, 1.91, 26.84], [-1.66, 0.95, 28.49], [-3.32, 1.91, 30.16], [-3.31, 3.82, 7.13], [-4.96, 4.78, 8.79], [-3.31, 3.82, 10.44], [-4.96, 4.78, 13.72], [-3.31, 3.82, 15.38], [-4.96, 4.78, 17.04], [-3.31, 3.82, 20.28], [-4.96, 4.78, 21.94], [-3.31, 3.82, 23.6], [-4.97, 4.78, 26.83], [-3.32, 3.82, 28.49], [-4.99, 4.79, 30.13], [-4.96, 6.69, 7.13], [-4.96, -0.96, 8.79], [-4.96, 6.69, 10.44], [-4.96, -0.96, 13.72], [-4.96, 6.69, 15.38], [-4.96, -0.96, 17.04], [-4.96, 6.69, 20.28], [-4.96, -0.96, 21.94], [-4.96, 6.69, 23.6], [-4.96, -0.95, 26.82], [-4.97, 6.69, 28.48], [-4.97, -0.96, 30.14], [-9.93, -1.91, 7.13], [-11.58, -0.96, 8.79], [-9.93, -1.91, 10.44], [-11.58, -0.96, 13.72], [-9.93, -1.91, 15.38], [-11.58, -0.96, 17.04], [-9.93, -1.91, 20.28], [-11.58, -0.96, 21.94], [-9.93, -1.91, 23.6], [-11.6, -0.96, 26.82], [-9.93, -1.91, 28.46], [-11.57, -0.96, 30.13], [-11.58, 0.96, 7.13], [-1.65, 4.78, 8.79], [-11.58, 0.95, 10.44], [-1.66, 4.78, 13.72], [-11.58, 0.96, 15.38], [-1.66, 4.78, 17.04], [-11.58, 0.96, 20.28], [-1.66, 4.78, 21.94], [-11.58, 0.96, 23.6], [-1.67, 4.77, 26.83], [-11.6, 0.95, 28.48], [-1.66, 4.78, 30.15], [-1.65, 6.69, 7.13], [-3.31, 7.64, 8.79], [-1.65, 6.69, 10.44], [-3.31, 7.64, 13.72], [-1.66, 6.69, 15.38], [-3.31, 7.64, 17.04], [-1.66, 6.69, 20.28], [-3.31, 7.64, 21.94], [-1.66, 6.69, 23.6], [-3.31, 7.65, 26.83], [-1.66, 6.68, 28.48], [-3.31, 7.64, 30.13], [-3.85, 4.61, 46.72], [-2.0, 8.28, 46.47], [-1.29, 5.67, 45.61], [-10.87, -1.19, 44.51], [-11.76, 4.81, 43.95], [-3.34, 5.67, 43.54], [-2.49, 3.24, 41.59], [-12.25, 4.09, 41.26], [-3.23, 5.81, 40.61], [-11.17, 6.08, 39.45], [-2.16, 7.79, 38.8], [-1.98, 4.35, 38.48], [-11.05, 6.22, 36.48], [-2.61, 7.09, 36.07], [-1.86, 4.5, 35.55], [-11.45, -2.39, 34.4], [-12.34, 3.63, 33.5], [-3.89, 4.47, 33.44], [-12.12, 0.31, 46.72], [-10.28, 3.98, 46.47], [-9.56, 1.37, 45.61], [-9.21, 5.98, 44.51], [-8.45, 3.38, 43.95], [-11.62, 1.37, 43.54], [-10.77, -1.06, 41.59], [-8.94, 2.66, 41.26], [-11.51, 1.51, 40.61], [-7.86, 4.65, 39.45], [-10.44, 3.49, 38.8], [-10.26, 0.05, 38.48], [-7.73, 4.79, 36.49], [-10.89, 2.79, 36.07], [-10.14, 0.2, 35.52], [-9.77, 4.76, 34.39], [-8.99, 2.2, 33.52], [-0.61, 3.04, 33.44], [-8.81, -1.12, 46.72], [-6.97, 2.54, 46.47], [-6.25, -0.06, 45.61], [-5.9, 4.54, 44.51], [-5.14, 1.95, 43.95], [-8.31, -0.06, 43.54], [-9.11, 6.11, 41.59], [-5.63, 1.23, 41.26], [-8.2, 0.07, 40.61], [-4.55, 3.21, 39.45], [-7.13, 2.06, 38.8], [-6.95, -1.39, 38.48], [-4.42, 3.36, 36.49], [-7.58, 1.36, 36.07], [-6.83, -1.24, 35.51], [-6.46, 3.35, 34.41], [-5.7, 0.78, 33.5], [-8.9, -1.32, 33.46], [-7.16, 6.04, 46.72], [-3.66, 1.11, 46.47], [-4.6, 7.1, 45.61], [-2.59, 3.11, 44.51], [-1.83, 0.51, 43.95], [-6.65, 7.1, 43.54], [-5.8, 4.68, 41.59], [-2.32, -0.2, 41.26], [-6.54, 7.24, 40.61], [-1.24, 1.78, 39.45], [-3.82, 0.63, 38.8], [-5.29, 5.78, 38.48], [-1.11, 1.93, 36.49], [-4.27, -0.06, 36.05], [-5.17, 5.93, 35.53], [-3.15, 1.93, 34.38], [-4.06, 7.95, 33.54], [-7.22, 5.86, 33.42]], "largest_force_eV_per_A": 0.041}, "notes_on_the_results": {"warnings": ["NbSb₂ has few states at its Fermi level, which its faces, strain or doping can therefore move, and it's calculated without spin–orbit coupling."]}, "run_times": ["structure search with the learned potential PET-MAD and D3 (204 atoms): 248 s on 16 vCPUs (AMD EPYC).", "r²SCAN+rVV10 potentials and edges of a bulk crystal in our DFT code (6 atoms): 5 s on 16 vCPUs (AMD EPYC).", "HSE06 band edges of a bulk crystal in our DFT code (6 atoms): 9 s on 16 vCPUs (AMD EPYC).", "r²SCAN+rVV10 relaxation of a slab in our DFT code, 3 runs (72 to 204 atoms): 179 to 1,132 s each on 16 vCPUs (Intel Xeon).", "r²SCAN+rVV10 single point of a slab in our DFT code (204 atoms): 588 s on 60 vCPUs (Intel Xeon).", "r²SCAN+rVV10 single point of a slab in our DFT code, 2 runs (72 to 132 atoms): 86 to 173 s each on 16 vCPUs (Intel Xeon)."]}